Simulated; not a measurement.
{"formula": "Fr3OsH7", "space_group": "Fmm2", "property": "relaxed structure and formation energy", "method": {"name": "r²SCAN", "program": "dft", "known_error": "On compounds other than oxides and halides in our tests, it missed measured formation enthalpies by 0.06 eV per atom and volumes by 1.6% on average."}, "notes": ["A learned potential took the relaxation's first steps, and DFT finished it. No distortion of lower symmetry was looked for, except any that an order of spins or orbitals brings, so the crystal may be unstable against one.", "The values with spin–orbit coupling rest on a further run, with no atom moved. All the others leave it out.", "The hull is built from a list of measured and predicted phases of these elements, in the same method. Most of those were relaxed by a learned potential and then loosely by DFT, which in a few left the potential's cell as it was.", "The formation energy leaves out zero-point energy, which matters with so much hydrogen.", "A label such as Fr1 counts that element's sites, in the structure's order.", "The formation energy is relative to bcc Fr (a calculated form, as the solid has never been made), hcp Os and H₂ molecules.", "Our list of phases has no other structure of this formula, so none was compared.", "Nearly all the compounds of Fr from which the hull is built are copies of like elements' compounds, so a missing competing phase is likelier than usual.", "Francium has no stable isotope, so this crystal is radioactive.", "The gap in r²SCAN is typically 20 to 30% too narrow, by our tests."], "values": {"formation_energy_eV_per_atom": -0.28, "energy_above_hull_meV_per_atom": 0, "band_gap_eV": 2.25, "gap_is_direct": true, "least_direct_gap_eV": 2.25, "density_g_per_cm3": 6.93, "volume_Å3_per_atom": 18.87, "magnetic_order": "none", "formation_energy_with_spin_orbit_eV_per_atom": -0.282, "band_gap_with_spin_orbit_eV": 2.18, "least_direct_gap_with_spin_orbit_eV": 2.18, "dimensions_of_bonding": 3, "is_polar": true, "nearest_neighbours_Å": {"Os–H": 1.67, "Fr–H": 2.96}, "neighbours": {"Fr1": "7 H at 2.96 to 3.26 Å", "Fr2": "10 H at 2.96 to 3.45 Å", "Os": "7 H at 1.67 to 1.74 Å [OsH₇ pentagonal bipyramid]", "H1": "1 Os at 1.69 Å and 5 Fr (1 at 2.96 and 4 at 3.45 Å)", "H2": "1 Os at 1.74 Å and 5 Fr (1 at 3.26, 2 at 3.29 and 2 at 3.34 Å)", "H3 and H4": "1 Os at 1.67 to 1.68 Å and 3 Fr at 2.96 to 3.18 Å"}, "lowest_mixture_of_other_formulas": [{"formula": "FrH", "space_group": "Fm-3m", "share_of_atoms": 0.545, "formation_energy_eV_per_atom": -0.188, "structure_is_by_analogy": true}, {"formula": "H2", "share_of_atoms": 0.364}, {"formula": "Os", "share_of_atoms": 0.091}], "energy_above_that_mixture_meV_per_atom": -177}, "structure": {"cell": {"a": 9.196, "b": 9.986, "c": 9.042}, "sites": [["Fr", "4a", 0, 0, 0], ["Fr", "8b", 0.25, 0.25, 0.2411], ["Os", "4a", 0, 0, 0.4863], ["H", "4a", 0, 0, 0.6732], ["H", "8c", 0, 0.1738, 0.4867], ["H", "8d", 0.1041, 0, 0.3356], ["H", "8d", 0.1752, 0, 0.5397]], "relaxed_in": "r²SCAN", "before_relaxation": {"source": "a guess, made by putting other elements into another crystal's structure, with its cell estimated from like compounds, by learned potentials and a fit to DFT's volumes", "space_group": "Fmm2", "cell": {"a": 9.122, "b": 9.856, "c": 8.995}, "sites": [["Fr", "4a", 0, 0, 0], ["Fr", "8b", 0.25, 0.25, 0.232], ["Os", "4a", 0, 0, 0.4787], ["H", "4a", 0, 0, 0.6687], ["H", "8c", 0, 0.1769, 0.4792], ["H", "8d", 0.1035, 0, 0.3257], ["H", "8d", 0.1787, 0, 0.5303]]}}, "notes_on_the_results": {"notes": ["The relaxed crystal is itself among the listed phases, one built by analogy with a form of Cs₃OsH₇.", "No moments survive from a start with parallel spins.", "The band gap is direct, at Γ."]}, "run_times": {"relaxation_and_ground_state": ["The learned potential PET-MAD, first guess at the structure, which DFT may not use (11 atoms): 15 s on 4 vCPUs (AMD EPYC).", "r²SCAN single point, 3 runs (11 atoms): from 7 s (3×3×3 k-mesh) to 37 s (6×6×6 k-mesh) on 4 vCPUs (Intel Xeon), summing to 70 s.", "r²SCAN relaxation (11 atoms, 4×4×4 k-mesh, 8 steps): 2.4 min on 4 vCPUs (Intel Xeon).", "r²SCAN single point with band energies, 2 runs (11 atoms, 4×4×4 k-mesh): 11 s (bands at 15 k-points) and 50 s (bands at 71 k-points) on 4 vCPUs (Intel Xeon).", "r²SCAN+SOC single point with band energies (11 atoms, 3×3×3 k-mesh, bands at 8 k-points): 37 s on 4 vCPUs (Intel Xeon).", "Together these used 22 vCPU-minutes."]}}